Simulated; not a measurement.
{"series": "Interstitial O at the prismatic ⟨a⟩ edge dislocation in hcp elements", "what_changes": "the host", "about": "These values are gathered from the members' own records, and the series may have further members that aren't given here. A pair of members is compared in the methods that have both. The methods disagree on it if two put it in opposite orders, each by more than any stated margin, and it's otherwise too close to tell if one is within that margin. Signs are counted likewise. A percentage is null where the mean size is within the margin. Agreement between methods doesn't show that they're right.", "quantities": [{"quantity": "the binding energy at the best place found, in eV (positive for attraction)", "methods_and_checks": ["Plane-wave PAW DFT, on periodic arrays of dislocations 1 to 4 nm apart. PBEsol relaxed the structures, or RPBE those of Fe, Co and Ni, and the other methods are single points. This kind of calculation narrowly missed its check against measurements. r²SCAN gave 9 of 13 bindings within a factor of 1.5 (median error 18%), while H in Al, N in Fe, O in Ta and Ag in Al were 36 to 70% too weak. Differences between like cases had 13 of 16 signs right, but a median error of 53%, where 50% was allowed. That covers only the hosts Al, Fe, Ni, Cu, Ag, Ta and W."], "members": [{"member": "Ti", "note": "Its record lists doubts.", "PBEsol": 0.11, "RPBE": 0.08}, {"member": "Co", "note": "Its record lists doubts."}, {"member": "Zr", "PBEsol": 0.09, "r²SCAN": 0.08, "RPBE": 0.08}, {"member": "Ru"}]}]}